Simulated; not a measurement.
{"formula": "CmOCl", "space_group": "P4/nmm", "property": "altermagnetism and spin splitting", "method": {"name": "r²SCAN", "program": "dft", "known_error": "Its classing of a given order agreed with a second analysis for all 137 antiferromagnets in our tests, so it is as sure as the calculated order and structure."}, "notes": ["In the calculated order, spins are opposed in all of the Cm–Cm pairs at 3.69 Å and in none at 3.99 Å. The real crystal's pattern can be another.", "The values leave out spin–orbit coupling.", "The remaining notes are on the crystal's structure and ground state.", "Nearly all the compounds of Cm from which the hull is built are copies of like elements' compounds, so a missing competing phase is likelier than usual.", "The gap in r²SCAN is typically 20 to 30% too narrow, by our tests.", "With spin–orbit coupling a gap in r²SCAN is usually too narrow, so it needn't be nearer the real one than the gap without.", "r²SCAN can choose the wrong magnetic order, or give one to a crystal that really has none."], "values": {"is_altermagnet": false, "largest_spin_moment_within_a_sphere_μB": 6.37}, "structure": {"origin_choice": 2, "cell": {"a": 3.99, "c": 6.816}, "sites": [["Cm", "2c", 0.25, 0.25, 0.1748], ["O", "2a", 0.75, 0.25, 0], ["Cl", "2c", 0.25, 0.25, 0.6301]], "relaxed_in": "r²SCAN", "starting_structure": "a guess, made by putting other elements into another crystal's structure, with its cell estimated from like compounds, by learned potentials and a fit to DFT's volumes"}, "ground_state": {"method": "r²SCAN", "program": "dft", "energy_above_hull_meV_per_atom": 0, "magnetic_order": "antiferromagnetic"}, "notes_on_the_results": {"notes": ["It isn't an altermagnet, since a translation takes one spin's atoms to the other's, which makes the two spins' bands the same at every k-point. None of the orders that were searched is one.", "The remaining notes are on the crystal's structure and ground state.", "Rough estimates put some other structures of this formula higher. They rest partly on a stored DFT result in the DFT code's r²SCAN+rVV10, shifted by a fit to the scale of the DFT code's r²SCAN, and partly on a structure that a learned potential relaxed, and DFT didn't."]}}